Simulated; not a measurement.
{"material": "F-43m ZnTe(110) on Fm-3m PbTe(100)", "family": "junctions of semiconductors and insulators", "design": {"substrate": "PbTe", "film": "ZnTe", "fit": 1}, "method": "One abrupt interface between two stoichiometric slabs in vacuum, at 0 K, with the film strained to the substrate. Indices are on the axes of each space group's standard setting. Each crystal was relaxed beforehand in r²SCAN+rVV10 in VASP. The learned potential PET-MAD ranked its faces and endings, and with D3 chose the arrangement, and but for magnetic metals and some other magnets set the film's thinning and inner displacements and each slab's far face, which DFT holds as they are. r²SCAN+rVV10 in our DFT code (PAW, 480 eV, dipole correction) relaxed up to 6 Å on each side of the interface, and the same atoms of each slab alone, for up to three pairs of endings. The values are those of the pair with the highest work of separation less the cost of its two cuts, which is the potential's less what the bare slabs gain in DFT. Band edges are those of the unstrained bulk crystals in HSE06, plus any spin–orbit shift, lined up by the atoms' potentials in each slab's middle, and followed to the interface along any field there. The spin–orbit shifts of PbTe are HSE06's own, on that build. They're how far the whole zone's edges move, against the mean potential, when the coupling is turned on. The spin–orbit shifts of ZnTe are from r²SCAN in VASP.", "check_against_measurements": {"summary": "The valence offsets were compared with published measurements on 103 pairs, whatever face was measured, and the conduction offsets on 40, many of them derived from measured gaps. They were 0.91 and 0.93 eV off (root mean square). Half of the valence offsets were within 0.38 eV, but 19 missed by over 1 eV, and the worst by 3.9 eV. Sorted afterwards, those with a face that is said to be made neutral by a partly filled plane, or with a warning of a field, did no better than predicting no change, and those with a gap of over 6 eV were about 1.2 eV off. The work and the dipole are unchecked. About a fifth of the library was added after this comparison: most of its magnets, ordered alloys and semimetals, every crystal of over 24 atoms, and those with Pr, Nd or a noble gas.", "properties": {"valence offset": {"bar": "missed, with a mean error in a change of 0.92 eV, against a bar of 0.35 and 1.76 for predicting no change", "least_change_taken_as_resolved": "0.95 eV"}, "conduction offset": {"bar": "missed, with a mean error in a change of 0.70 eV, against a bar of 0.35 and 1.42 for predicting no change", "least_change_taken_as_resolved": "0.95 eV"}}}, "known_limit": "Our DFT code often warns that a k-mesh, which is shifted off Γ, lacks the crystal's symmetry. For 107 bulk crystals with that warning, the HSE06 gaps were within 0.1 eV of VASP's. Its effect on the slabs is untested.", "warnings": ["Nothing tests how far the two crystals would react in time, or whether this interface could be grown. Other faces, endings or oxygen contents can give very different values."], "caution": "Some of these results are doubtful; see the notes after them.", "substrate": {"formula": "PbTe", "space_group": "Fm-3m", "lattice_lengths_A": [6.508, 6.508, 6.508], "face": "(100)", "cells_in_the_ending": 1, "outer_planes_before_relaxing": "PbTe, PbTe at 3.3 Å", "on_the_relaxed_bare_face": "each element's outermost atom lies at a depth of 0.0 Å for Te and 0.2 Å for Pb", "hse06_gap_eV": 0.2, "r2scan_rvv10_gap_without_spin_orbit_coupling_eV": 1.03, "spin_orbit_coupling_included": true, "bare_ionisation_energy_eV": 4.71, "bare_electron_affinity_eV": 4.51}, "film": {"formula": "ZnTe", "space_group": "F-43m", "lattice_lengths_A": [6.085, 6.085, 6.085], "face": "(110)", "cells_in_the_ending": 1, "outer_planes_before_relaxing": "ZnTe, ZnTe at 2.2 Å", "on_the_relaxed_bare_face": "each element's outermost atom lies at a depth of 0.0 Å for Te and 0.8 Å for Zn", "note": "The lattice lengths are the unstrained crystal's, and the bare levels the strained film's.", "hse06_gap_eV": 2.03, "r2scan_rvv10_gap_without_spin_orbit_coupling_eV": 1.83, "spin_orbit_coupling_included": true, "bare_ionisation_energy_eV": 5.35, "bare_electron_affinity_eV": 3.32}, "fit": "5 cells of ZnTe(110) on 6 of PbTe(100), with [1-11] along [01-3], in 127.1 Å² and 174 atoms; the film is strained by +1.5% and −4.3% in the plane and +0.5% along its normal", "values": {"valence_offset_eV": -0.25, "conduction_offset_eV": 1.58, "work_of_separation_J_per_m2": 0.25, "shortest_distance_across_A": 2.73, "interface_dipole_eV": 0.4, "alignment": "straddling (type I), with the lower conduction edge in PbTe and the higher valence edge in PbTe"}, "standard_errors": {}, "definitions": {"valence_offset_eV": "The film's valence edge less the substrate's.", "conduction_offset_eV": "The film's conduction edge less the substrate's.", "work_of_separation_J_per_m2": "The energy to part the interface into two relaxed slabs, with the film still strained.", "shortest_distance_across_A": "The shortest distance between an atom of the substrate and one of the film.", "interface_dipole_eV": "How far joining raises the film's levels against the substrate's, from where a common vacuum level puts them."}, "search": ["the learned potential PET-MAD, with D3's dispersion, relaxed 32 placings, and has a work of separation of 0.28 J/m² for this one", "PbTe ends, before relaxing and in one cell of its face, in PbTe, PbTe at 3.3 Å", "ZnTe ends, before relaxing and in one cell of its face, in ZnTe, ZnTe at 2.2 Å"], "other_endings": [], "bonding": "shortest distance across 2.73 Å (Zn–Te, the film's atom first); contacts within 1.17 times their covalent radii and 0.7 Å of both atoms' shortest: Zn–Te 0.8 per nm² at 2.73 Å", "structure": {"cell_A": [[4.602, 9.203, 0.0], [-9.203, 9.203, 0.0], [0.0, 0.0, 53.76]], "symbols": "Pb Te Pb Te Pb Te Pb Te Pb Te Pb Te Pb Te Pb Te Pb Te Pb Te Pb Te Pb Te Pb Te Pb Te Pb Te Pb Te Pb Te Pb Te Pb Te Pb Te Pb Te Pb Te Pb Te Pb Te Pb Te Pb Te Pb Te Pb Te Pb Te Pb Te Pb Te Pb Te Pb Te Pb Te Pb Te Pb Te Pb Te Pb Te Pb Te Pb Te Pb Te Pb Te Zn Te Zn Te Zn Te Zn Te Zn Te Zn Te Zn Te Zn Te Zn Te Zn Te Zn Te Zn Te Zn Te Zn Te Zn Te Zn Te Zn Te Zn Te Zn Te Zn Te Zn Te Zn Te Zn Te Zn Te Zn Te Zn Te Zn Te Zn Te Zn Te Zn Te Zn Te Zn Te Zn Te Zn Te Zn Te Zn Te Zn Te Zn Te Zn Te Zn Te Zn Te Zn Te Zn Te Zn Te Zn Te", "substrate_atoms": 84, "positions_from_the_learned_potential_A": [[-4.61, 4.61, 6.83], [-2.31, 6.9, 6.68], [-2.3, 6.9, 9.8], [-0.0, 13.8, 9.9], [-4.6, 4.6, 13.19], [-2.3, 6.9, 13.19], [-2.3, 6.9, 16.45], [-4.6, 4.6, 16.45], [-4.6, 4.6, 19.7], [-2.3, 6.9, 19.7], [-2.35, 6.92, 23.02], [0.0, 13.79, 23.03], [-0.03, 13.74, 26.28], [-2.37, 6.99, 26.03], [-4.61, 9.21, 6.83], [-2.31, 11.51, 6.68], [-2.3, 11.5, 9.8], [-4.6, 9.2, 9.9], [-4.6, 9.2, 13.19], [-2.3, 11.5, 13.19], [-2.3, 11.5, 16.45], [-4.6, 9.2, 16.45], [-4.6, 9.2, 19.7], [-2.3, 11.5, 19.7], [-2.26, 11.48, 23.08], [-4.65, 9.23, 23.02], [-4.67, 9.29, 26.12], [-2.26, 11.44, 26.15], [-4.61, 13.82, 6.83], [-2.31, 16.11, 6.68], [-6.9, 6.9, 9.8], [-4.6, 13.8, 9.9], [-4.6, 13.81, 13.19], [-2.3, 16.11, 13.19], [-6.9, 6.9, 16.45], [-4.6, 13.81, 16.45], [-4.6, 13.81, 19.7], [-6.9, 6.9, 19.7], [-2.3, 16.1, 23.12], [-4.58, 13.76, 23.01], [-4.6, 13.75, 26.1], [-2.33, 16.12, 26.24], [-0.01, 0.01, 6.83], [-6.91, 11.51, 6.68], [-6.9, 11.5, 9.8], [-4.6, 18.4, 9.9], [0.0, 0.0, 13.19], [-6.9, 11.5, 13.19], [-6.9, 11.5, 16.45], [0.0, 0.0, 16.45], [0.0, 0.0, 19.7], [-6.9, 11.5, 19.7], [-6.96, 11.52, 23.04], [4.58, 9.2, 22.98], [-9.14, 9.2, 26.23], [-6.99, 11.56, 26.1], [-0.01, 4.61, 6.83], [2.3, 6.9, 6.68], [2.3, 6.9, 9.8], [-0.0, 4.6, 9.9], [0.0, 4.6, 13.19], [2.3, 6.9, 13.19], [2.3, 6.9, 16.45], [0.0, 4.6, 16.45], [0.0, 4.6, 19.7], [2.3, 6.9, 19.7], [2.33, 6.86, 23.05], [-0.06, 4.61, 23.05], [-0.11, 4.69, 26.17], [2.35, 6.83, 26.08], [-0.01, 9.21, 6.83], [2.3, 11.51, 6.68], [-2.3, 2.3, 9.8], [-0.0, 9.2, 9.9], [0.0, 9.2, 13.19], [-2.3, 2.3, 13.19], [-2.3, 2.3, 16.45], [0.0, 9.2, 16.45], [0.0, 9.2, 19.7], [-2.3, 2.3, 19.7], [2.3, 11.48, 22.89], [0.03, 9.18, 23.02], [0.05, 9.14, 26.17], [2.24, 11.52, 26.9], [-4.58, 6.42, 46.31], [-8.6, 9.88, 47.08], [-8.02, 8.72, 44.8], [-5.46, 8.2, 44.67], [-7.55, 12.37, 42.52], [-8.67, 10.01, 42.58], [-8.02, 8.7, 40.39], [-5.46, 8.2, 40.39], [-4.8, 6.86, 38.23], [-8.69, 10.04, 38.23], [-8.02, 8.7, 36.07], [-5.46, 8.2, 36.07], [-4.79, 6.85, 33.95], [-8.69, 10.03, 33.89], [-8.07, 8.7, 31.71], [-5.49, 8.24, 31.81], [-4.56, 6.5, 30.2], [-8.69, 9.89, 29.46], [-7.34, 11.95, 46.31], [-2.16, 6.2, 47.08], [-1.58, 5.04, 44.8], [0.98, 4.52, 44.67], [-1.11, 8.69, 42.52], [-2.23, 6.33, 42.58], [-1.58, 5.02, 40.39], [0.98, 4.51, 40.39], [-7.56, 12.38, 38.23], [-2.24, 6.36, 38.23], [-1.58, 5.02, 36.07], [0.98, 4.51, 36.07], [-7.56, 12.39, 33.93], [-2.24, 6.35, 33.92], [-1.58, 4.98, 31.79], [1.0, 4.52, 31.75], [-7.36, 11.98, 30.05], [-2.13, 6.17, 29.55], [-0.9, 8.26, 46.31], [-4.92, 11.72, 47.08], [-4.34, 10.56, 44.8], [-1.78, 10.04, 44.67], [-3.87, 14.21, 42.52], [-4.99, 11.85, 42.58], [-4.34, 10.54, 40.39], [-1.78, 10.04, 40.39], [-1.12, 8.7, 38.23], [-5.0, 11.88, 38.23], [-4.34, 10.54, 36.07], [-1.78, 10.04, 36.07], [-1.1, 8.69, 33.95], [-5.01, 11.88, 33.91], [-4.35, 10.59, 31.73], [-1.8, 10.08, 31.82], [-0.94, 8.31, 30.2], [-4.9, 11.71, 29.41], [-3.66, 13.79, 46.31], [1.52, 8.04, 47.08], [2.1, 6.88, 44.8], [-4.54, 15.56, 44.67], [2.58, 10.53, 42.52], [1.45, 8.17, 42.58], [2.11, 6.86, 40.39], [-4.54, 15.56, 40.39], [-3.88, 14.22, 38.23], [1.44, 8.2, 38.23], [2.11, 6.86, 36.07], [-4.54, 15.56, 36.07], [-3.86, 14.22, 33.94], [1.45, 8.18, 33.9], [2.07, 6.92, 31.68], [-4.57, 15.55, 31.77], [-3.67, 13.82, 30.11], [1.46, 8.16, 29.46], [2.79, 10.11, 46.31], [-1.24, 13.56, 47.08], [-0.66, 12.4, 44.8], [1.9, 11.88, 44.67], [-4.79, 6.85, 42.52], [-1.31, 13.69, 42.58], [-0.66, 12.38, 40.39], [1.9, 11.88, 40.39], [2.57, 10.54, 38.23], [-1.32, 13.72, 38.23], [-0.66, 12.38, 36.07], [1.9, 11.88, 36.07], [2.56, 10.54, 33.9], [-1.31, 13.71, 33.88], [-0.57, 12.38, 31.72], [1.95, 11.83, 31.68], [2.56, 10.55, 29.44], [-1.22, 13.62, 29.46]], "relaxed_positions_A": [[-4.61, 4.61, 6.83], [-2.31, 6.9, 6.68], [-2.3, 6.9, 9.8], [-0.0, 13.8, 9.9], [-4.6, 4.6, 13.19], [-2.3, 6.9, 13.19], [-2.3, 6.9, 16.45], [-4.6, 4.6, 16.45], [-4.6, 4.6, 19.7], [-2.3, 6.9, 19.7], [-2.34, 6.93, 23.0], [0.01, 13.78, 23.04], [-0.03, 13.77, 26.2], [-2.36, 6.98, 26.04], [-4.61, 9.21, 6.83], [-2.31, 11.51, 6.68], [-2.3, 11.5, 9.8], [-4.6, 9.2, 9.9], [-4.6, 9.2, 13.19], [-2.3, 11.5, 13.19], [-2.3, 11.5, 16.45], [-4.6, 9.2, 16.45], [-4.6, 9.2, 19.7], [-2.3, 11.5, 19.7], [-2.27, 11.47, 23.07], [-4.64, 9.23, 23.01], [-4.66, 9.27, 26.1], [-2.25, 11.44, 26.18], [-4.61, 13.82, 6.83], [-2.31, 16.11, 6.68], [-6.9, 6.9, 9.8], [-4.6, 13.8, 9.9], [-4.6, 13.81, 13.19], [-2.3, 16.11, 13.19], [-6.9, 6.9, 16.45], [-4.6, 13.81, 16.45], [-4.6, 13.81, 19.7], [-6.9, 6.9, 19.7], [-2.3, 16.1, 23.1], [-4.57, 13.77, 22.99], [-4.59, 13.75, 26.07], [-2.31, 16.11, 26.26], [-0.01, 0.01, 6.83], [-6.91, 11.51, 6.68], [-6.9, 11.5, 9.8], [-4.6, 18.4, 9.9], [0.0, 0.0, 13.19], [-6.9, 11.5, 13.19], [-6.9, 11.5, 16.45], [0.0, 0.0, 16.45], [0.0, 0.0, 19.7], [-6.9, 11.5, 19.7], [-6.95, 11.52, 23.03], [4.58, 9.2, 22.99], [-9.17, 9.2, 26.18], [-6.99, 11.56, 26.12], [-0.01, 4.61, 6.83], [2.3, 6.9, 6.68], [2.3, 6.9, 9.8], [-0.0, 4.6, 9.9], [0.0, 4.6, 13.19], [2.3, 6.9, 13.19], [2.3, 6.9, 16.45], [0.0, 4.6, 16.45], [0.0, 4.6, 19.7], [2.3, 6.9, 19.7], [2.33, 6.86, 23.03], [-0.06, 4.61, 23.05], [-0.07, 4.69, 26.15], [2.36, 6.82, 26.09], [-0.01, 9.21, 6.83], [2.3, 11.51, 6.68], [-2.3, 2.3, 9.8], [-0.0, 9.2, 9.9], [0.0, 9.2, 13.19], [-2.3, 2.3, 13.19], [-2.3, 2.3, 16.45], [0.0, 9.2, 16.45], [0.0, 9.2, 19.7], [-2.3, 2.3, 19.7], [2.3, 11.48, 22.86], [0.05, 9.18, 23.02], [0.04, 9.14, 26.14], [2.28, 11.49, 26.84], [-4.58, 6.43, 46.33], [-8.6, 9.88, 47.1], [-8.02, 8.72, 44.82], [-5.46, 8.2, 44.69], [-7.55, 12.37, 42.54], [-8.67, 10.01, 42.59], [-8.02, 8.7, 40.41], [-5.46, 8.2, 40.41], [-4.8, 6.86, 38.25], [-8.68, 10.04, 38.25], [-8.02, 8.7, 36.09], [-5.46, 8.2, 36.09], [-4.8, 6.86, 33.95], [-8.69, 10.03, 33.91], [-8.08, 8.72, 31.7], [-5.5, 8.25, 31.82], [-4.58, 6.49, 30.21], [-8.68, 9.9, 29.46], [-7.34, 11.95, 46.33], [-2.16, 6.2, 47.1], [-1.58, 5.04, 44.82], [0.98, 4.52, 44.69], [-1.11, 8.69, 42.54], [-2.23, 6.33, 42.59], [-1.57, 5.02, 40.41], [0.98, 4.52, 40.41], [-7.56, 12.38, 38.25], [-2.24, 6.36, 38.25], [-1.57, 5.02, 36.09], [0.98, 4.52, 36.09], [-7.56, 12.39, 33.93], [-2.24, 6.35, 33.94], [-1.6, 4.98, 31.78], [0.99, 4.53, 31.76], [-7.36, 11.99, 30.06], [-2.15, 6.18, 29.55], [-0.89, 8.27, 46.33], [-4.92, 11.72, 47.1], [-4.34, 10.56, 44.82], [-1.78, 10.04, 44.69], [-3.87, 14.21, 42.54], [-4.99, 11.86, 42.59], [-4.34, 10.54, 40.41], [-1.78, 10.04, 40.41], [-1.11, 8.7, 38.25], [-5.0, 11.88, 38.25], [-4.34, 10.54, 36.09], [-1.78, 10.04, 36.09], [-1.1, 8.69, 33.96], [-5.01, 11.88, 33.93], [-4.35, 10.6, 31.72], [-1.81, 10.09, 31.84], [-0.95, 8.32, 30.21], [-4.91, 11.72, 29.42], [-3.66, 13.79, 46.33], [1.52, 8.04, 47.1], [2.1, 6.88, 44.82], [-4.54, 15.56, 44.69], [2.58, 10.53, 42.54], [1.45, 8.17, 42.59], [2.11, 6.86, 40.41], [-4.54, 15.56, 40.41], [-3.88, 14.23, 38.25], [1.44, 8.2, 38.25], [2.11, 6.86, 36.09], [-4.54, 15.56, 36.09], [-3.86, 14.22, 33.94], [1.45, 8.18, 33.92], [2.06, 6.94, 31.67], [-4.58, 15.56, 31.79], [-3.68, 13.83, 30.14], [1.45, 8.17, 29.46], [2.79, 10.11, 46.33], [-1.24, 13.56, 47.1], [-0.66, 12.4, 44.82], [1.9, 11.88, 44.69], [-4.79, 6.85, 42.54], [-1.31, 13.7, 42.59], [-0.65, 12.38, 40.41], [1.9, 11.88, 40.41], [2.57, 10.54, 38.25], [-1.32, 13.72, 38.25], [-0.65, 12.38, 36.09], [1.9, 11.88, 36.09], [2.56, 10.55, 33.89], [-1.31, 13.7, 33.9], [-0.57, 12.4, 31.71], [1.95, 11.82, 31.67], [2.57, 10.56, 29.39], [-1.23, 13.61, 29.47]], "largest_force_eV_per_A": 0.042}, "notes_on_the_results": {"warnings": ["Spin–orbit coupling may close or invert PbTe's gap, so its edges may be out by a few tenths of an eV.", "The comparison with measurements had no search of the whole zone, and took every spin–orbit shift from r²SCAN, so it doesn't test how the edges of PbTe are found here."]}, "run_times": ["structure search with the learned potential PET-MAD and D3 (174 atoms): 246 s on 16 vCPUs (AMD EPYC).", "r²SCAN+rVV10 potentials and edges of a bulk crystal in our DFT code, 2 runs (2 atoms): 4 to 8 s each on 16 vCPUs (AMD EPYC, Intel Xeon).", "HSE06 band edges of a bulk crystal in our DFT code, 2 runs (2 atoms): 7 to 26 s each on 16 vCPUs (AMD EPYC, Intel Xeon).", "r²SCAN+rVV10 relaxation of a slab in our DFT code, 3 runs (84 to 174 atoms): 58 to 575 s each on 16 vCPUs (AMD EPYC).", "r²SCAN+rVV10 single point of a slab in our DFT code, 3 runs (84 to 174 atoms): 26 to 211 s each on 16 vCPUs (AMD EPYC).", "HSE06 band edges of PbTe, at listed points and over the zone, in our DFT code (2 atoms): 8 s on 16 vCPUs (AMD EPYC).", "HSE06 band edges of PbTe over the zone, without and with spin–orbit coupling, each started from r²SCAN, in our DFT code (2 atoms): 23 s on 16 vCPUs (Intel Xeon).", "HSE06 band edges of ZnTe, at listed points and over the zone, in our DFT code (2 atoms): 11 s on 16 vCPUs (Intel Xeon)."]}